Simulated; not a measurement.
{"material": "I4/mcm Ta₂Si(101) on P2/c InTaO₄(010)", "family": "metals on semiconductors and insulators", "design": {"substrate": "InTaO4", "film": "Ta2Si", "fit": 1}, "method": "One abrupt interface between two stoichiometric slabs in vacuum, at 0 K, with the film strained to the substrate. Indices are on the axes of each space group's standard setting. Each crystal was relaxed beforehand in r²SCAN+rVV10 in VASP. The learned potential PET-MAD ranked its faces and endings, and with D3 chose the arrangement, and but for magnetic metals and some other magnets set the film's thinning and inner displacements and each slab's far face, which DFT holds as they are. r²SCAN+rVV10 in our DFT code (PAW, 480 eV, dipole correction) relaxed up to 6 Å on each side of the interface, and the same atoms of each slab alone, for up to three pairs of endings. The values are those of the pair with the highest work of separation less the cost of its two cuts, which is the potential's less what the bare slabs gain in DFT. Band edges are those of the unstrained bulk crystals in HSE06, plus any spin–orbit shift from r²SCAN in VASP, lined up by the atoms' potentials in each slab's middle, and followed to the interface along any field there.", "check_against_measurements": {"summary": "The barriers were compared with published measurements on 249 pairs, whatever face was measured and with a pair's two barriers related by its measured gap, and were 0.45 eV off for electrons and 0.53 for holes (root mean square), with the largest misses on wide gaps. Their differences between two substrates under one metal beat predicting none, though for electrons only narrowly without the gaps of over 5 eV, but those between two metals on one substrate didn't: they were 0.44 eV off against 0.38, though 70% of those measured at 0.2 eV or more had the right sign. The works were compared with those of 62 pairs, mostly from liquid drops on ceramics or glass and then raised by 28% (the median by which the solid metals' calculated surface energies exceed their liquids' measured surface tensions), and were 0.76 J/m² too high on average, most of all on nitrides, SiC and diamond, and their differences were worse than predicting none (1.04 against 0.54 J/m²). The dipole is unchecked. Where two metals' barriers were calculated to differ by 0.65 eV or more, the measured difference was typically a third of that, so a ranking of metals is the calculation's, and may not hold in real contacts. The 25 electron barriers that were calculated at 0.6 eV or less, with 1.5 eV or more for holes, were 0.5 eV too low on average. About a fifth of the library was added after this comparison: most of its magnets, ordered alloys and semimetals, every crystal of over 24 atoms, and those with Pr, Nd or a noble gas. Eleven electron barriers with those metals, seven of them Cr's, were then 0.77 eV off, or 0.43 without Cr on BN, which was 2.2 eV too low. Three more were stopped unfinished.", "properties": {"electron barrier": {"bar": "missed, with an error in a change of substrate of 0.63 eV, against a bar of 0.40 and 1.31 for predicting no change", "least_change_taken_as_resolved": "0.65 eV"}, "hole barrier": {"bar": "missed, with an error in a change of substrate of 0.80 eV, against a bar of 0.40 and 1.71 for predicting no change", "least_change_taken_as_resolved": "0.8 eV"}}, "failed": {"a barrier's change between two metals on one substrate": "an error of 0.44 eV, against a bar of 0.40 and 0.38 for predicting no change", "work of separation": "an error in a change of 1.04 J/m², against a bar of 0.45 and 0.54 for predicting no change"}}, "known_limit": "Against measurements of liquid metals on crystals with a gap, this method's works of separation did worse than predicting no change. They are those of ideal, clean faces, and can be many times the measured ones, above all on diamond, SiC and nitrides.", "warnings": ["Nothing tests how far the two crystals would react in time, or whether this interface could be grown. Other faces, endings or oxygen contents can give very different values."], "caution": "Some of these results are doubtful; see the notes after them.", "substrate": {"formula": "InTaO4", "space_group": "P2/c", "lattice_lengths_A": [4.837, 5.782, 5.162], "face": "(010)", "cells_in_the_ending": 1, "outer_planes_before_relaxing": "O₂, In at 0.3 Å, Ta at 1.2 Å, O₂ at 1.6 Å", "on_the_relaxed_bare_face": "each element's outermost atom lies at a depth of 0.0 Å for O, 0.5 Å for In and 1.1 Å for Ta", "hse06_gap_eV": 5.36, "r2scan_rvv10_gap_without_spin_orbit_coupling_eV": 4.31, "spin_orbit_coupling_included": true, "bare_ionisation_energy_eV": 8.05, "bare_electron_affinity_eV": 2.7}, "film": {"formula": "Ta2Si", "space_group": "I4/mcm", "lattice_lengths_A": [6.152, 6.152, 5.042], "face": "(101)", "cells_in_the_ending": 1, "outer_planes_before_relaxing": "Ta, Si at 0.3 Å, Ta at 0.7 Å, Ta at 1.9 Å", "on_the_relaxed_bare_face": "each element's outermost atom lies at a depth of 0.0 Å for Si and 0.1 Å for Ta", "note": "The lattice lengths are the unstrained crystal's, and the bare levels the strained film's.", "bare_work_function_eV": 4.09}, "fit": "3 cells of Ta₂Si(101) on 3 of InTaO₄(010), with [11-1] along [001], in 74.9 Å² and 198 atoms; the film is strained by +4.7% and −2.5% in the plane and −0.2% along its normal", "values": {"electron_barrier_eV": 1.09, "hole_barrier_eV": 4.27, "work_of_separation_J_per_m2": 2.19, "shortest_distance_across_A": 2.04, "interface_dipole_eV": 0.31}, "standard_errors": {}, "definitions": {"electron_barrier_eV": "The substrate's conduction edge less the Fermi level.", "hole_barrier_eV": "The Fermi level less the substrate's valence edge.", "work_of_separation_J_per_m2": "The energy to part the interface into two relaxed slabs, with the film still strained.", "shortest_distance_across_A": "The shortest distance between an atom of the substrate and one of the film.", "interface_dipole_eV": "How far joining raises the film's levels against the substrate's, from where a common vacuum level puts them."}, "search": ["the learned potential PET-MAD, with D3's dispersion, relaxed 32 placings, and has a work of separation of 2.29 J/m² for this one", "InTaO₄ ends, before relaxing and in one cell of its face, in O₂, In at 0.3 Å, Ta at 1.2 Å, O₂ at 1.6 Å", "Ta₂Si ends, before relaxing and in one cell of its face, in Ta, Si at 0.3 Å, Ta at 0.7 Å, Ta at 1.9 Å"], "other_endings": [], "bonding": "shortest distance across 2.04 Å (Ta–O, the film's atom first); contacts within 1.17 times their covalent radii and 0.7 Å of both atoms' shortest: Ta–O 9.3 per nm² at 2.04–2.23 Å, Si–In 2.7 per nm² at 2.58–2.91 Å, Ta–In 2.7 per nm² at 2.77–2.86 Å", "structure": {"cell_A": [[0.12, 5.161, 0.0], [-14.512, 0.0, 0.0], [0.0, 0.0, 48.0]], "symbols": "O O In Ta O O O O Ta In O O O O In Ta O O O O Ta In O O O O In Ta O O O O Ta In O O O O In Ta O O O O Ta In O O O O In Ta O O O O Ta In O O O O In Ta O O O O Ta In O O O O In Ta O O O O Ta In O O O O In Ta O O O O Ta In O O O O In Ta O O O O Ta In O O O O In Ta O O O O Ta In O O O O In Ta O O O O Ta In O O O O In Ta O O O O Ta In O O Ta Si Ta Ta Si Ta Ta Si Ta Ta Si Ta Ta Si Ta Ta Si Ta Ta Si Ta Ta Si Ta Ta Si Ta Ta Si Ta Ta Si Ta Ta Si Ta Ta Si Ta Ta Si Ta Ta Si Ta Ta Si Ta Ta Si Ta Ta Si Ta", "substrate_atoms": 144, "positions_from_the_learned_potential_A": [[-8.37, 2.28, 7.15], [-6.09, 0.31, 7.15], [-9.59, 3.88, 7.68], [-7.23, 1.29, 8.27], [-8.2, 4.89, 8.78], [-6.13, 2.85, 8.78], [-6.21, 0.31, 9.93], [-8.25, 2.28, 9.93], [-7.17, 3.87, 10.38], [-9.64, 1.29, 11.19], [-5.93, 3.09, 11.56], [-8.4, 4.65, 11.56], [-8.46, 2.07, 12.91], [-5.99, 0.51, 12.91], [-9.58, 3.87, 13.26], [-7.23, 1.29, 14.11], [-8.18, 4.84, 14.53], [-6.15, 2.91, 14.53], [-6.21, 0.33, 15.71], [-8.24, 2.25, 15.71], [-7.17, 3.87, 16.12], [-9.64, 1.29, 16.98], [-5.93, 3.09, 17.32], [-8.4, 4.65, 17.32], [-8.46, 2.07, 18.7], [-5.99, 0.51, 18.7], [-9.58, 3.87, 19.04], [-7.23, 1.29, 19.9], [-8.18, 4.84, 20.31], [-6.15, 2.91, 20.31], [-6.21, 0.33, 21.49], [-8.24, 2.25, 21.49], [-7.17, 3.87, 21.9], [-9.64, 1.29, 22.76], [-5.93, 3.09, 23.1], [-8.4, 4.65, 23.1], [-8.43, 2.04, 24.49], [-6.01, 0.5, 24.56], [-9.58, 3.86, 24.78], [-7.25, 1.27, 25.74], [-8.24, 4.81, 26.19], [-6.14, 2.87, 26.19], [-6.23, 0.24, 27.47], [-8.39, 2.24, 27.17], [-7.22, 3.82, 27.7], [-9.58, 1.14, 28.5], [-6.54, 2.63, 29.03], [-8.4, 4.42, 29.12], [-3.53, 2.28, 7.15], [-1.25, 0.31, 7.15], [-4.75, 3.88, 7.68], [-2.39, 1.29, 8.27], [-3.36, 4.89, 8.78], [-1.3, 2.85, 8.78], [-1.37, 0.31, 9.93], [-3.41, 2.28, 9.93], [-2.33, 3.87, 10.38], [-4.81, 1.29, 11.19], [-1.09, 3.09, 11.56], [-3.57, 4.65, 11.56], [-3.63, 2.07, 12.91], [-1.15, 0.51, 12.91], [-4.75, 3.87, 13.26], [-2.39, 1.29, 14.11], [-3.35, 4.84, 14.53], [-1.31, 2.91, 14.53], [-1.37, 0.33, 15.71], [-3.41, 2.25, 15.71], [-2.33, 3.87, 16.12], [-4.81, 1.29, 16.98], [-1.09, 3.09, 17.32], [-3.57, 4.65, 17.32], [-3.63, 2.07, 18.7], [-1.15, 0.51, 18.7], [-4.75, 3.87, 19.04], [-2.39, 1.29, 19.9], [-3.35, 4.84, 20.31], [-1.31, 2.91, 20.31], [-1.37, 0.33, 21.49], [-3.41, 2.25, 21.49], [-2.33, 3.87, 21.9], [-4.81, 1.29, 22.76], [-1.09, 3.09, 23.1], [-3.57, 4.65, 23.1], [-3.64, 2.11, 24.44], [-1.17, 0.51, 24.41], [-4.79, 3.86, 24.77], [-2.36, 1.33, 25.59], [-3.39, 4.91, 26.03], [-1.27, 2.95, 25.98], [-1.28, 0.41, 27.1], [-3.41, 2.35, 27.18], [-2.28, 3.95, 27.42], [-4.59, 1.46, 28.7], [-1.25, 3.23, 28.86], [-3.1, 4.91, 28.86], [-13.21, 2.28, 7.15], [-10.92, 0.31, 7.15], [0.09, 3.88, 7.68], [-12.07, 1.29, 8.27], [-13.04, 4.89, 8.78], [-10.97, 2.85, 8.78], [-11.04, 0.31, 9.93], [-13.09, 2.28, 9.93], [-12.0, 3.87, 10.38], [0.03, 1.29, 11.19], [-10.77, 3.09, 11.56], [-13.24, 4.65, 11.56], [-13.3, 2.07, 12.91], [-10.83, 0.51, 12.91], [0.09, 3.87, 13.26], [-12.06, 1.29, 14.11], [-13.02, 4.84, 14.53], [-10.99, 2.91, 14.53], [-11.05, 0.33, 15.71], [-13.08, 2.25, 15.71], [-12.0, 3.87, 16.12], [0.03, 1.29, 16.98], [-10.77, 3.09, 17.32], [-13.24, 4.65, 17.32], [-13.3, 2.07, 18.7], [-10.83, 0.51, 18.7], [0.09, 3.87, 19.04], [-12.06, 1.29, 19.9], [-13.02, 4.84, 20.31], [-10.99, 2.91, 20.31], [-11.05, 0.33, 21.49], [-13.08, 2.25, 21.49], [-12.0, 3.87, 21.9], [0.03, 1.29, 22.76], [-10.77, 3.09, 23.1], [-13.24, 4.65, 23.1], [-13.29, 2.05, 24.49], [-10.84, 0.51, 24.52], [-14.37, 3.89, 24.73], [-12.07, 1.3, 25.7], [-13.08, 4.85, 26.16], [-11.02, 2.93, 26.07], [-11.02, 0.29, 27.27], [-13.18, 2.3, 27.27], [-12.04, 3.85, 27.62], [-0.09, 1.33, 28.65], [-10.92, 2.83, 28.8], [-12.63, 4.62, 29.3], [-11.87, 1.47, 40.77], [-9.3, 1.31, 40.85], [-10.02, 3.95, 40.22], [-12.51, 4.31, 39.08], [-13.3, 1.8, 38.72], [-10.66, 1.58, 38.4], [-10.04, 4.03, 37.16], [-12.36, 0.41, 36.8], [-12.99, 3.03, 36.46], [-10.68, 1.62, 35.19], [-11.3, 4.24, 34.85], [-13.6, 0.56, 34.51], [-13.0, 3.01, 33.33], [-10.39, 2.94, 32.92], [-11.16, 0.38, 32.56], [-13.63, 0.38, 31.15], [-9.45, 1.65, 31.01], [-11.67, 3.25, 30.67], [-2.16, 3.2, 40.77], [-14.1, 3.03, 40.85], [-0.43, 0.51, 40.22], [-2.91, 0.87, 39.08], [-3.58, 3.52, 38.72], [-0.94, 3.3, 38.4], [-0.45, 0.58, 37.16], [-2.64, 2.13, 36.8], [-3.27, 4.75, 36.46], [-0.95, 3.3, 35.2], [-1.7, 0.75, 34.86], [-3.9, 2.32, 34.53], [-3.28, 4.75, 33.28], [-0.67, 4.54, 32.87], [-1.43, 2.0, 32.61], [-3.94, 2.31, 31.51], [-14.23, 2.97, 31.03], [-2.03, 4.27, 30.55], [-6.95, 4.92, 40.77], [-4.39, 4.75, 40.85], [-5.22, 2.23, 40.22], [-7.71, 2.59, 39.08], [-8.5, 0.08, 38.72], [-5.74, 5.02, 38.4], [-5.25, 2.3, 37.16], [-7.44, 3.85, 36.8], [-8.19, 1.31, 36.46], [-5.76, 5.04, 35.24], [-6.51, 2.51, 34.88], [-8.69, 4.07, 34.53], [-8.22, 1.37, 33.29], [-5.61, 1.12, 33.0], [-6.33, 3.79, 32.64], [-8.74, 4.17, 31.21], [-4.67, 4.87, 31.04], [-6.76, 1.66, 30.77]], "relaxed_positions_A": [[-8.37, 2.28, 7.15], [-6.09, 0.31, 7.15], [-9.59, 3.88, 7.68], [-7.23, 1.29, 8.27], [-8.2, 4.89, 8.78], [-6.13, 2.85, 8.78], [-6.21, 0.31, 9.93], [-8.25, 2.28, 9.93], [-7.17, 3.87, 10.38], [-9.64, 1.29, 11.19], [-5.93, 3.09, 11.56], [-8.4, 4.65, 11.56], [-8.46, 2.07, 12.91], [-5.99, 0.51, 12.91], [-9.58, 3.87, 13.26], [-7.23, 1.29, 14.11], [-8.18, 4.84, 14.53], [-6.15, 2.91, 14.53], [-6.21, 0.33, 15.71], [-8.24, 2.25, 15.71], [-7.17, 3.87, 16.12], [-9.64, 1.29, 16.98], [-5.93, 3.09, 17.32], [-8.4, 4.65, 17.32], [-8.46, 2.07, 18.7], [-5.99, 0.51, 18.7], [-9.58, 3.87, 19.04], [-7.23, 1.29, 19.9], [-8.18, 4.84, 20.31], [-6.15, 2.91, 20.31], [-6.21, 0.33, 21.49], [-8.24, 2.25, 21.49], [-7.17, 3.87, 21.9], [-9.64, 1.29, 22.76], [-5.93, 3.09, 23.1], [-8.4, 4.65, 23.1], [-8.45, 2.0, 24.49], [-6.01, 0.49, 24.5], [-9.57, 3.83, 24.81], [-7.24, 1.21, 25.76], [-8.29, 4.77, 26.18], [-6.15, 2.83, 26.15], [-6.3, 0.19, 27.35], [-8.38, 2.22, 27.16], [-7.22, 3.78, 27.71], [-9.54, 1.12, 28.53], [-6.41, 2.57, 28.99], [-8.36, 4.33, 29.14], [-3.53, 2.28, 7.15], [-1.25, 0.31, 7.15], [-4.75, 3.88, 7.68], [-2.39, 1.29, 8.27], [-3.36, 4.89, 8.78], [-1.3, 2.85, 8.78], [-1.37, 0.31, 9.93], [-3.41, 2.28, 9.93], [-2.33, 3.87, 10.38], [-4.81, 1.29, 11.19], [-1.09, 3.09, 11.56], [-3.57, 4.65, 11.56], [-3.63, 2.07, 12.91], [-1.15, 0.51, 12.91], [-4.75, 3.87, 13.26], [-2.39, 1.29, 14.11], [-3.35, 4.84, 14.53], [-1.31, 2.91, 14.53], [-1.37, 0.33, 15.71], [-3.41, 2.25, 15.71], [-2.33, 3.87, 16.12], [-4.81, 1.29, 16.98], [-1.09, 3.09, 17.32], [-3.57, 4.65, 17.32], [-3.63, 2.07, 18.7], [-1.15, 0.51, 18.7], [-4.75, 3.87, 19.04], [-2.39, 1.29, 19.9], [-3.35, 4.84, 20.31], [-1.31, 2.91, 20.31], [-1.37, 0.33, 21.49], [-3.41, 2.25, 21.49], [-2.33, 3.87, 21.9], [-4.81, 1.29, 22.76], [-1.09, 3.09, 23.1], [-3.57, 4.65, 23.1], [-3.63, 2.14, 24.41], [-1.16, 0.53, 24.41], [-4.81, 3.86, 24.83], [-2.36, 1.39, 25.58], [-3.39, 4.98, 25.99], [-1.27, 3.01, 25.98], [-1.3, 0.49, 27.11], [-3.42, 2.44, 27.14], [-2.3, 4.06, 27.43], [-4.25, 1.78, 28.97], [-1.26, 3.29, 28.84], [-3.14, 4.94, 28.88], [-13.21, 2.28, 7.15], [-10.92, 0.31, 7.15], [0.09, 3.88, 7.68], [-12.07, 1.29, 8.27], [-13.04, 4.89, 8.78], [-10.97, 2.85, 8.78], [-11.04, 0.31, 9.93], [-13.09, 2.28, 9.93], [-12.0, 3.87, 10.38], [0.03, 1.29, 11.19], [-10.77, 3.09, 11.56], [-13.24, 4.65, 11.56], [-13.3, 2.07, 12.91], [-10.83, 0.51, 12.91], [0.09, 3.87, 13.26], [-12.06, 1.29, 14.11], [-13.02, 4.84, 14.53], [-10.99, 2.91, 14.53], [-11.05, 0.33, 15.71], [-13.08, 2.25, 15.71], [-12.0, 3.87, 16.12], [0.03, 1.29, 16.98], [-10.77, 3.09, 17.32], [-13.24, 4.65, 17.32], [-13.3, 2.07, 18.7], [-10.83, 0.51, 18.7], [0.09, 3.87, 19.04], [-12.06, 1.29, 19.9], [-13.02, 4.84, 20.31], [-10.99, 2.91, 20.31], [-11.05, 0.33, 21.49], [-13.08, 2.25, 21.49], [-12.0, 3.87, 21.9], [0.03, 1.29, 22.76], [-10.77, 3.09, 23.1], [-13.24, 4.65, 23.1], [-13.28, 2.05, 24.48], [-10.86, 0.49, 24.5], [-14.35, 3.9, 24.77], [-12.07, 1.29, 25.71], [-13.08, 4.86, 26.18], [-11.01, 2.91, 26.1], [-11.03, 0.3, 27.28], [-13.18, 2.32, 27.27], [-12.02, 3.85, 27.66], [-0.11, 1.42, 28.72], [-10.9, 2.83, 28.83], [-12.64, 4.61, 29.33], [-11.91, 1.47, 40.89], [-9.34, 1.31, 40.97], [-10.06, 3.95, 40.34], [-12.55, 4.31, 39.2], [-13.34, 1.8, 38.84], [-10.7, 1.58, 38.52], [-10.09, 4.02, 37.28], [-12.4, 0.41, 36.92], [-13.03, 3.03, 36.58], [-10.75, 1.65, 35.28], [-11.32, 4.25, 34.96], [-13.65, 0.53, 34.62], [-12.99, 3.01, 33.41], [-10.4, 2.92, 32.98], [-11.16, 0.35, 32.66], [-13.59, 0.37, 31.18], [-9.48, 1.59, 31.07], [-11.67, 3.26, 30.7], [-2.2, 3.19, 40.89], [-14.14, 3.03, 40.97], [-0.47, 0.51, 40.34], [-2.95, 0.87, 39.2], [-3.63, 3.52, 38.84], [-0.99, 3.3, 38.52], [-0.49, 0.58, 37.28], [-2.69, 2.13, 36.92], [-3.31, 4.75, 36.58], [-1.02, 3.33, 35.26], [-1.73, 0.78, 34.97], [-3.96, 2.32, 34.65], [-3.3, 4.77, 33.36], [-0.67, 4.54, 32.91], [-1.42, 1.98, 32.7], [-3.91, 2.34, 31.65], [-14.24, 2.98, 31.15], [-2.02, 4.23, 30.58], [-7.0, 4.91, 40.89], [-4.43, 4.75, 40.97], [-5.27, 2.23, 40.34], [-7.75, 2.59, 39.2], [-8.54, 0.08, 38.84], [-5.78, 5.02, 38.52], [-5.29, 2.3, 37.28], [-7.48, 3.85, 36.92], [-8.23, 1.31, 36.58], [-5.83, 5.06, 35.31], [-6.55, 2.51, 34.99], [-8.73, 4.04, 34.64], [-8.25, 1.37, 33.36], [-5.65, 1.11, 33.05], [-6.31, 3.73, 32.73], [-8.73, 4.09, 31.28], [-4.68, 4.93, 31.13], [-6.84, 1.73, 30.8]], "largest_force_eV_per_A": 0.078}, "notes_on_the_results": {"warnings": ["The crystals have begun to react or mix, and the values include that. These atoms have lost at least half of their shortest bonds to their own crystal, and are bonded to the other: 1 O of InTaO₄ (from In to Ta)."]}, "run_times": ["structure search with the learned potential PET-MAD and D3 (198 atoms): 334 s on 16 vCPUs (AMD EPYC).", "r²SCAN+rVV10 potentials and edges of a bulk crystal in our DFT code (12 atoms): 5 s on 16 vCPUs (AMD EPYC).", "HSE06 band edges of a bulk crystal in our DFT code (12 atoms): 8 s on 16 vCPUs (AMD EPYC).", "r²SCAN+rVV10 relaxation of a slab in our DFT code, 3 runs (54 to 198 atoms): 139 to 1,443 s each on 16 vCPUs (Intel Xeon).", "r²SCAN+rVV10 single point of a slab in our DFT code, 3 runs (54 to 198 atoms): 47 to 376 s each on 16 vCPUs (Intel Xeon)."]}